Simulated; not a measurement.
{"formula": "FrRb2Ga9", "space_group": "I-4m2", "property": "Bader charges", "method": {"name": "r²SCAN, with Bader's analysis of the density", "program": "our DFT code", "known_error": "In our tests on over 100 crystals, our DFT code's and VASP's mean charges of an element differed by 0.01 e in the median, and by about 0.3 e at most, in perchlorates, where our DFT code's match a calculation with all the electrons."}, "notes": ["Sites are numbered by element in the order of the structure's list, and are given only where an element's atoms differ by 0.05 e or more.", "A Bader charge is not an oxidation state: in a salt it's usually smaller, and in an alloy it also counts how the atoms share the space.", "Our own script averages the atoms' charges, and gives any maximum of the density on a bond between two like atoms of a non-metal or metalloid to those atoms.", "The values leave out spin–orbit coupling.", "The remaining notes are on the crystal's structure and ground state.", "Nearly all the compounds of Fr from which the hull is built are copies of like elements' compounds, so a missing competing phase is likelier than usual."], "caution": "The crystal's structure or ground state is in some doubt; see the notes after the results.", "values": {"mean_charges_e": {"Fr": 0.64, "Rb": 0.74, "Ga": -0.24}, "charges_of_unlike_sites_e": {"Ga1": -0.18, "Ga2": -0.22, "Ga3": -0.26}, "mean_basin_volumes_Å3": {"Fr": 36.7, "Rb": 26.8, "Ga": 23.9}}, "structure": {"cell": {"a": 6.322, "c": 15.276}, "sites": [["Fr", "2a", 0, 0, 0], ["Rb", "4f", 0, 0.5, 0.1293], ["Ga", "2b", 0, 0, 0.5], ["Ga", "8i", 0.2076, 0, 0.2255], ["Ga", "8i", 0.3062, 0, 0.3896]], "relaxed_in": "r²SCAN", "starting_structure": "a guess, made by putting other elements into another crystal's structure, with its cell estimated from like compounds, by learned potentials and a fit to DFT's volumes"}, "ground_state": {"method": "r²SCAN", "program": "our DFT code", "energy_above_hull_meV_per_atom": 6, "magnetic_order": "none"}, "notes_on_the_results": {"notes": ["The remaining notes are on the crystal's structure and ground state.", "In r²SCAN, a gap as narrow as this crystal's is often half the real one, or less."]}, "run_times": {"this_property": ["Our DFT code, r²SCAN single point with Bader charges (12 atoms, 147 k-points): 41 s on 4 vCPUs (Intel Xeon)."]}}